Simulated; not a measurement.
{"subject": "a clean grain boundary", "material": "C (diamond)", "boundary": "Σ17 (223)[1-10] symmetric tilt boundary", "method": "Plane-wave PAW DFT in our DFT code, at 0 K, without vibrations or spin–orbit coupling. The cell is a periodic bicrystal of 200 atoms, with two equivalent boundaries about 11 Å apart. r²SCAN relaxed its atoms (to 0.01 eV/Å, from a shaken start in place of the program's test for saddles) and its third vector, with the other two held at r²SCAN's bulk lattice. The boundary's energy is the bicrystal's excess over the perfect crystal, on the same k-points in the plane. The work of separation is the energy to part one boundary into two faces in the same repeat, so it has no plastic work and no larger reconstruction. The faces are as the cut leaves them, and may keep part of the boundary. r²SCAN relaxed the faces on a coarser mesh, and their energy is on the bicrystal's. The values in HSE06 and PBEsol are single points on r²SCAN's structures, scaled evenly to each method's own bulk volume. The bicrystal's mesh has 8 k-points (6 in HSE06), a Gaussian smearing of 0.01 eV is extrapolated to none, and the smooth cutoff's middle is 450 eV in r²SCAN, 390 eV in HSE06 and 450 eV in PBEsol. The search for lower electronic states was on for these energies.", "search": "Potentials only proposed the structures. 6,920 trials, many with annealing, varied the grains' slide and the boundary's number of atoms, in repeats of up to 2 coincidence cells. Most ran on Tersoff's and Kumagai's potentials for silicon, scaled to this lattice, and the learned potential PET-MAD ranked the best. The first two searches, which were independent, did not end on the same energy. r²SCAN relaxed 3 candidates, and this is the lowest that ended soundly, or the simplest within 0.003 J/m² plus 0.7% of it. The cut is the weakest that the potential found among 150 flat and wavy ones, with the two weakest compared in r²SCAN.", "lab_check": "Our energies of semiconductors' boundaries have no lab check, as we found no usable measurement in Si or Ge.", "our_tests": "These are of samples from all our crystals. Of 62 boundaries searched again, about three times as long and from other seeds, 4 fell by 3 to 5% in energy and no other by over 1%. In 30, grains 1.7 times as thick changed the energy by 1.3% on average (at most 6.5%), and the excess volume by 0.03 Å (10% of its mean). Relaxing 13 again, with no symmetry and the program's own tolerances and test for saddles, left 12 within 0.5%, while one grain of the other transformed. On six, VASP's r²SCAN was within 3% of our DFT code's in the work of separation, and in the energy within 4%, or 0.003 J/m² for a twin of 0.02.", "doubts": ["Its work of separation is an upper bound, as a larger repeat or a further search may find a weaker cut.", "Some of these results are doubtful; see the notes after them."], "geometry": {"relation": "The upper grain is the lower one turned by 180° about the boundary's normal.", "disorientation_deg": 61.9, "lower_grain's_directions": {"x": "[1-10]", "y": "[33-4]"}, "r²SCAN_lattice_constants_A": [3.56, 3.56, 3.56], "in_series": ["symmetric tilt about [1-10], at 86.6° (the tilt angle, which is 0° on (001))"]}, "boundary_energy_J_m2": {"r²SCAN": 2.607, "HSE06": 2.628, "PBEsol": 2.483}, "work_of_separation_J_m2": {"r²SCAN": 7.19, "HSE06": 7.92, "PBEsol": 7.91}, "agreement": "The methods agree on the sign of the boundary's energy, and span 6% of r²SCAN's value. The methods agree on the sign of the work of separation, and span 10% of r²SCAN's value.", "r²SCAN_plain_faces": {"about": "r²SCAN relaxed the perfect crystal's slab, 14 Å thick or more and in its smallest repeat, at the flat cut on this plane that the potential found weakest. Where the grains' planes differ, it's the mean of their two slabs. They weren't rebuilt, and here lie well above the faces that the boundary's own cut leaves. The work to those faces is the work of that cleaving less the boundary's energy.", "work_of_cleaving_the_perfect_crystal_J_m2": 10.77, "work_of_separation_to_those_faces_J_m2": 8.16}, "r²SCAN_form": {"about": "A bond joins atoms within 1.93 Å. An atom is disturbed if its nearest shells, of twelve or more atoms, lie, as a root mean square, over a tenth of the shortest bond from their places in either grain. A hole's radius is the distance from its middle to the nearest nucleus. Counts are for one boundary.", "excess_volume_A3_per_A2": 0.26, "repeat_in_coincidence_cells": 2, "repeat's_area_A2": 52.3, "the_boundary's_plane_is": "no mirror or glide plane", "disturbed_atoms_per_nm2": 111.0, "net_bonds_missing_per_nm2": 0.0, "bonds_cut_in_separation_per_nm2": 19.1, "shortest_distances_A": {"bicrystal": {"C–C": 1.46}, "bulk": {"C–C": 1.54}}, "roomiest_hole's_radius_A": {"bicrystal": 2.01, "bulk": 1.54}}, "r²SCAN_sites": {"about": "The 12 most disturbed of the boundary's unlike sites, and then the bulk's.", "columns": ["element", "height_over_the_boundary_A", "in_each_repeat", "bonds", "shortest_bond_A", "mean_bond_A", "voronoi_volume_A3", "bader_charge_e"], "rows": [["C", 0.59, 2, 4, 1.52, 1.54, 6.0, 0.01], ["C", -1.48, 1, 4, 1.55, 1.58, 6.2, -0.01], ["C", -1.52, 1, 4, 1.55, 1.56, 6.1, -0.03], ["C", -0.82, 2, 4, 1.49, 1.55, 6.1, 0.01], ["C", -0.05, 1, 4, 1.54, 1.56, 5.9, 0.02], ["C", -0.05, 1, 4, 1.55, 1.58, 6.1, 0.02], ["C", -1.34, 2, 4, 1.52, 1.55, 6.1, -0.01], ["C", -0.26, 2, 4, 1.5, 1.54, 5.8, -0.02], ["C", -1.71, 2, 4, 1.49, 1.54, 5.8, 0.01], ["C", 1.2, 2, 4, 1.5, 1.53, 5.9, 0.01], ["C", 0.26, 2, 4, 1.54, 1.6, 6.3, 0.0], ["C", 0.86, 1, 4, 1.58, 1.59, 6.3, -0.01], ["C", "bulk", null, 4, 1.54, 1.54, 5.6, 0.0]]}, "band_edges_eV": {"about": "The bicrystal's levels are of its sampled k-points alone, which can miss their extremes by tenths of an eV, and a level within about 0.05 eV of an edge can't be told from it. The grains' edges are the perfect crystal's, aligned by the potentials at the atoms in their middles, and where the grains differ, the edge nearer to midgap is taken, and their offset alone narrows the cell's gap. A level beyond its edge, or a gap wider than the crystal's, comes from that sampling or the thin grains, and means only that no level was found in the gap there.", "r²SCAN": {"gap": 4.42, "the_perfect_crystal's_gap": 4.36, "highest_filled_level_over_the_valence_edge": -0.27, "lowest_empty_level_over_the_conduction_edge": -0.22}, "HSE06": {"gap": 5.25, "the_perfect_crystal's_gap": 5.36, "highest_filled_level_over_the_valence_edge": -0.27, "lowest_empty_level_over_the_conduction_edge": -0.38}, "PBEsol": {"gap": 4.12, "the_perfect_crystal's_gap": 4.04, "highest_filled_level_over_the_valence_edge": -0.26, "lowest_empty_level_over_the_conduction_edge": -0.18}}, "r²SCAN_other_forms": [{"repeat_in_coincidence_cells": 2, "boundary_energy_J_m2": 2.771, "excess_volume_A3_per_A2": 0.2}, {"repeat_in_coincidence_cells": 2, "boundary_energy_J_m2": 2.781, "excess_volume_A3_per_A2": 0.21}], "r²SCAN_structure": {"about": "The relaxed bicrystal, in Cartesian Å. One boundary lies at z = 11.06, and the other at about 0.", "cell": [[5.035, 0.0, 0.0], [0.0, 10.379, 0.0], [0.0, 0.0, 22.116]], "atoms": ["C 4.41 3.91 0.26", "C 1.88 3.91 0.26", "C 1.96 0.86 0.59", "C 4.33 0.86 0.59", "C 0.63 1.66 0.86", "C 3.15 1.82 0.90", "C 1.93 8.61 1.20", "C 4.37 8.61 1.20", "C 3.99 10.07 1.51", "C 2.30 10.07 1.51", "C 0.63 6.41 1.52", "C 3.15 6.38 1.54", "C 0.63 8.00 1.81", "C 3.15 7.90 1.82", "C 1.88 4.24 1.88", "C 4.41 4.24 1.88", "C 1.88 5.77 2.16", "C 4.41 5.77 2.16", "C 0.63 2.08 2.40", "C 3.15 2.14 2.42", "C 0.63 3.63 2.55", "C 3.15 3.66 2.56", "C 4.36 0.00 2.94", "C 1.94 0.00 2.94", "C 4.40 1.52 3.09", "C 1.90 1.52 3.10", "C 0.63 8.24 3.30", "C 3.15 8.22 3.32", "C 0.63 9.77 3.52", "C 3.15 9.75 3.63", "C 4.41 6.08 3.70", "C 1.88 6.08 3.70", "C 4.41 7.61 3.93", "C 1.88 7.61 3.94", "C 0.63 3.95 4.10", "C 3.15 3.96 4.10", "C 0.63 5.46 4.35", "C 3.15 5.47 4.35", "C 4.40 1.83 4.60", "C 1.89 1.83 4.60", "C 4.40 3.36 4.77", "C 1.89 3.36 4.77", "C 0.63 10.07 5.05", "C 3.15 10.05 5.10", "C 0.63 1.22 5.25", "C 3.15 1.22 5.26", "C 4.41 7.91 5.43", "C 1.88 7.91 5.43", "C 1.88 9.44 5.71", "C 4.41 9.44 5.71", "C 3.15 5.78 5.88", "C 0.63 5.78 5.88", "C 3.15 7.29 6.05", "C 0.63 7.29 6.05", "C 4.41 3.68 6.28", "C 1.89 3.67 6.28", "C 1.89 5.18 6.56", "C 4.41 5.19 6.56", "C 0.63 1.52 6.76", "C 3.15 1.52 6.76", "C 0.63 3.08 6.93", "C 3.15 3.08 6.93", "C 1.88 9.73 7.23", "C 4.41 9.72 7.24", "C 1.89 0.90 7.41", "C 4.41 0.88 7.43", "C 3.15 7.58 7.51", "C 0.63 7.58 7.51", "C 3.13 9.07 7.83", "C 0.64 9.07 7.83", "C 1.89 5.53 8.16", "C 4.41 5.55 8.18", "C 1.89 7.03 8.22", "C 4.41 7.08 8.24", "C 0.62 3.43 8.42", "C 3.15 3.43 8.42", "C 0.62 4.94 8.82", "C 3.15 4.94 8.82", "C 1.89 1.34 8.86", "C 4.41 1.24 8.90", "C 1.89 2.83 8.97", "C 4.41 2.78 8.99", "C 3.10 8.80 9.34", "C 0.68 8.80 9.34", "C 1.89 7.85 9.54", "C 4.40 7.97 9.58", "C 3.11 0.94 9.71", "C 0.67 0.94 9.72", "C 2.73 9.94 10.23", "C 1.05 9.94 10.23", "C 1.89 2.91 10.44", "C 4.41 2.88 10.45", "C 3.15 5.05 10.53", "C 0.62 5.05 10.53", "C 3.13 2.09 10.79", "C 0.64 2.09 10.79", "C 1.89 7.29 11.01", "C 4.41 7.36 11.01", "C 4.41 4.27 11.02", "C 1.89 4.29 11.02", "C 0.62 6.47 11.31", "C 3.15 6.47 11.31", "C 3.07 9.52 11.65", "C 0.70 9.52 11.65", "C 4.41 8.72 11.92", "C 1.89 8.56 11.96", "C 0.67 1.77 12.26", "C 3.11 1.77 12.26", "C 1.04 0.31 12.56", "C 2.73 0.31 12.56", "C 4.41 3.97 12.58", "C 1.89 4.00 12.59", "C 4.41 2.37 12.87", "C 1.89 2.48 12.88", "C 3.15 6.13 12.94", "C 0.62 6.13 12.94", "C 0.62 4.60 13.22", "C 3.15 4.60 13.22", "C 4.41 8.30 13.46", "C 1.89 8.24 13.47", "C 4.41 6.75 13.61", "C 1.89 6.72 13.62", "C 0.68 10.38 14.00", "C 3.10 10.38 14.00", "C 0.64 8.86 14.15", "C 3.14 8.86 14.15", "C 4.41 2.14 14.36", "C 1.89 2.16 14.38", "C 4.41 0.61 14.58", "C 1.89 0.63 14.69", "C 0.63 4.30 14.76", "C 3.15 4.30 14.76", "C 0.63 2.77 14.99", "C 3.15 2.77 14.99", "C 4.41 6.43 15.15", "C 1.89 6.42 15.16", "C 4.41 4.92 15.40", "C 1.89 4.91 15.41", "C 0.63 8.55 15.65", "C 3.15 8.55 15.66", "C 0.63 7.02 15.82", "C 3.15 7.02 15.82", "C 4.41 0.31 16.11", "C 1.89 0.33 16.15", "C 4.41 9.16 16.31", "C 1.89 9.16 16.32", "C 0.63 2.47 16.49", "C 3.15 2.47 16.49", "C 3.15 0.94 16.76", "C 0.62 0.94 16.77", "C 1.89 4.60 16.94", "C 4.41 4.60 16.94", "C 1.89 3.09 17.11", "C 4.41 3.09 17.11", "C 3.15 6.71 17.34", "C 0.63 6.70 17.34", "C 3.15 5.20 17.62", "C 0.63 5.19 17.62", "C 4.41 8.86 17.82", "C 1.88 8.86 17.82", "C 4.41 7.30 17.98", "C 1.88 7.30 17.99", "C 3.15 0.65 18.29", "C 0.62 0.66 18.30", "C 3.15 9.48 18.47", "C 0.63 9.50 18.48", "C 1.89 2.79 18.57", "C 4.40 2.80 18.57", "C 1.90 1.31 18.88", "C 4.39 1.31 18.89", "C 3.15 4.85 19.22", "C 0.63 4.82 19.24", "C 3.15 3.35 19.27", "C 0.63 3.30 19.29", "C 4.41 6.95 19.48", "C 1.88 6.95 19.48", "C 4.41 5.44 19.88", "C 1.88 5.44 19.88", "C 3.15 9.04 19.91", "C 0.63 9.14 19.96", "C 3.15 7.55 20.03", "C 0.63 7.59 20.04", "C 1.94 1.57 20.40", "C 4.36 1.58 20.40", "C 3.15 2.53 20.59", "C 0.63 2.41 20.64", "C 1.93 9.44 20.77", "C 4.37 9.44 20.77", "C 2.30 0.44 21.29", "C 3.99 0.44 21.29", "C 3.15 7.47 21.50", "C 0.63 7.50 21.50", "C 1.88 5.33 21.59", "C 4.41 5.33 21.59", "C 1.90 8.29 21.85", "C 4.39 8.29 21.85", "C 3.15 3.08 22.06", "C 0.63 3.02 22.07", "C 0.63 6.11 22.08", "C 3.15 6.09 22.08"]}, "notes_on_the_results": {"doubts": ["Few or none of the search's random starts led straight to this form, so a lower one may well exist.", "On the final mesh the cleaved cell has a force of 0.3 eV/Å left.", "In r²SCAN, HSE06 and PBEsol the cleaved cell is spin-polarised."]}, "run_times": ["search for the boundary's low forms, on Tersoff's potential for silicon (in LAMMPS) and the learned potential PET-MAD, 3 runs: 1,119 to 1,377 s each on 16 vCPUs (AMD EPYC, Intel Xeon).", "search for the boundary's low forms, on Kumagai's potential for silicon (in LAMMPS) and the learned potential PET-MAD, 3 runs: 1,049 to 1,391 s each on 16 vCPUs (AMD EPYC, Intel Xeon).", "r²SCAN relaxation of the bulk, in our DFT code (2 atoms): 4 s on 16 vCPUs (AMD EPYC).", "r²SCAN relaxation of one form of the boundary, with single points of it and of the perfect crystal, in our DFT code, 3 runs (192 to 200 atoms): 85 to 173 s each on 16 vCPUs (AMD EPYC, Intel Xeon).", "r²SCAN single points of the bicrystal and the perfect crystal, in our DFT code, 3 runs (192 to 200 atoms): 11 to 17 s each on one H100.", "search for the weakest cut, on the learned potential PET-MAD (200 atoms): 192 s on 16 vCPUs (AMD EPYC).", "r²SCAN relaxation and single point of the cleaved cell, in our DFT code, 3 runs (66 to 200 atoms): 34 to 101 s each on one H100.", "HSE06 relaxation of the bulk, in our DFT code (2 atoms): 16 s on 16 vCPUs (AMD EPYC).", "HSE06 single points of the bicrystal and the perfect crystal, in our DFT code (200 atoms): 37 s on one H100.", "HSE06 single point of the cleaved cell, in our DFT code (200 atoms): 59 s on one H100.", "PBEsol relaxation of the bulk, in our DFT code (2 atoms): 5 s on 16 vCPUs (AMD EPYC).", "PBEsol single points of the bicrystal and the perfect crystal, in our DFT code (200 atoms): 13 s on one H100.", "PBEsol single point of the cleaved cell, in our DFT code (200 atoms): 39 s on one H100.", "search for the perfect crystal's weakest flat cut, on the learned potential PET-MAD (66 atoms): 35 s on 8 vCPUs (Intel Xeon)."]}